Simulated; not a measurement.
{"series": "Paramagnetic pairs with Lu on a site of Hf in monoclinic HfO₂, at the charge +2", "what_changes": "its partner (a small v is a vacancy)", "about": "These values are gathered from the members' own records, and the series may have further members that aren't given here. A pair of members is compared in the methods that have both. The methods disagree on it if two put it in opposite orders, each by more than any stated margin, and it's otherwise too close to tell if one is within that margin. Signs are counted likewise. A percentage is null where the mean size is within the margin. Agreement between methods doesn't show that they're right.", "quantities": [{"quantity": "the principal hyperfine coupling of ¹⁷⁷Hf, for the shell and along the axis where it's largest in HSE06, in MHz", "methods_and_checks": ["These are calculated by DFT in VASP, in HSE06, a dielectric-dependent PBE0, r²SCAN and PBEsol, all at HSE06's static structure, with no spin–orbit coupling. Even in the hybrids, a small isotropic part can be off by tens of per cent or more for that reason, as each record's tests on radicals show. Each cell has one k-point. For the same spin density a coupling goes as 1/S. Against measured couplings, HSE06's median error in size was 7% for nuclei other than transition-metal guests' own, which passed our check, and 39% for those, which missed it: d³ and d⁵ ions were too small, and the d⁷ and d⁸ ions of Co, Ni and Cu too large."], "members": [{"member": "C_O, S = 1/2", "note": "on site 2 of O's 2 kinds (3 Hf at a mean 2.08 Å in the crystal)", "HSE06": 76.7, "DD-PBE0": 76.9, "r²SCAN": 70.3, "PBEsol": 76.6}, {"member": "Ti_Hf, S = 3/2", "note": "the PAW file's error in its metal's a is large", "HSE06": -10.6, "DD-PBE0": -10.4, "r²SCAN": -10.3, "PBEsol": -8.15}], "agreement": {"margin": 1.0, "all methods": {"on_each_member's_sign": {"agree": 2, "disagree": 0}, "on_each_pair's_order": {"agree": 1, "disagree": 0}}, "DD-PBE0 against HSE06": {"on_each_member's_sign": {"agree": 2, "disagree": 0}, "on_each_pair's_order": {"agree": 1, "disagree": 0}, "mean_difference": 0.2, "mean_absolute_difference_as_percent_of_the_mean_size": 0.5, "mean_absolute_difference_in_changes_between_members_as_percent_of_their_mean_size": 0.0}, "r²SCAN against HSE06": {"on_each_member's_sign": {"agree": 2, "disagree": 0}, "on_each_pair's_order": {"agree": 1, "disagree": 0}, "mean_difference": -3.05, "mean_absolute_difference_as_percent_of_the_mean_size": 7.7, "mean_absolute_difference_in_changes_between_members_as_percent_of_their_mean_size": 7.7}, "PBEsol against HSE06": {"on_each_member's_sign": {"agree": 2, "disagree": 0}, "on_each_pair's_order": {"agree": 1, "disagree": 0}, "mean_difference": 1.17, "mean_absolute_difference_as_percent_of_the_mean_size": 2.9, "mean_absolute_difference_in_changes_between_members_as_percent_of_their_mean_size": 2.9}}}, {"quantity": "the principal hyperfine coupling of ¹⁷O, for the shell and along the axis where it's largest in HSE06, in MHz", "methods_and_checks": ["These are calculated by DFT in VASP, in HSE06, a dielectric-dependent PBE0, r²SCAN and PBEsol, all at HSE06's static structure, with no spin–orbit coupling. Even in the hybrids, a small isotropic part can be off by tens of per cent or more for that reason, as each record's tests on radicals show. Each cell has one k-point. For the same spin density a coupling goes as 1/S. Against measured couplings, HSE06's median error in size was 7% for nuclei other than transition-metal guests' own, which passed our check, and 39% for those, which missed it: d³ and d⁵ ions were too small, and the d⁷ and d⁸ ions of Co, Ni and Cu too large."], "members": [{"member": "C_O, S = 1/2", "note": "on site 2 of O's 2 kinds (3 Hf at a mean 2.08 Å in the crystal)", "HSE06": -57.0, "DD-PBE0": -56.0, "r²SCAN": -64.0, "PBEsol": -47.7}, {"member": "Ti_Hf, S = 3/2", "note": "the PAW file's error in its metal's a is large", "HSE06": -99.1, "DD-PBE0": -97.0, "r²SCAN": -106.0, "PBEsol": -66.1}], "agreement": {"margin": 1.0, "all methods": {"on_each_member's_sign": {"agree": 2, "disagree": 0}, "on_each_pair's_order": {"agree": 1, "disagree": 0}}, "DD-PBE0 against HSE06": {"on_each_member's_sign": {"agree": 2, "disagree": 0}, "on_each_pair's_order": {"agree": 1, "disagree": 0}, "mean_difference": 1.55, "mean_absolute_difference_as_percent_of_the_mean_size": 2.0, "mean_absolute_difference_in_changes_between_members_as_percent_of_their_mean_size": 2.6}, "r²SCAN against HSE06": {"on_each_member's_sign": {"agree": 2, "disagree": 0}, "on_each_pair's_order": {"agree": 1, "disagree": 0}, "mean_difference": -6.95, "mean_absolute_difference_as_percent_of_the_mean_size": 8.9, "mean_absolute_difference_in_changes_between_members_as_percent_of_their_mean_size": 0.2}, "PBEsol against HSE06": {"on_each_member's_sign": {"agree": 2, "disagree": 0}, "on_each_pair's_order": {"agree": 1, "disagree": 0}, "mean_difference": 21.1, "mean_absolute_difference_as_percent_of_the_mean_size": 27.1, "mean_absolute_difference_in_changes_between_members_as_percent_of_their_mean_size": 56.3}}}]}